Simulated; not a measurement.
{"material": "P-3m1 Hf₂N₂S(01-11) on Cmce Ba₂PdF₆(111)", "family": "junctions of semiconductors and insulators", "design": {"substrate": "Ba2PdF6", "film": "Hf2N2S", "fit": 1}, "method": "One abrupt interface between two stoichiometric slabs in vacuum, at 0 K, with the film strained to the substrate. Indices are on the axes of each space group's standard setting. Each crystal was relaxed beforehand in r²SCAN+rVV10 in VASP. The learned potential PET-MAD ranked its faces and endings, and with D3 chose the arrangement, and but for magnetic metals and some other magnets set the film's thinning and inner displacements and each slab's far face, which DFT holds as they are. r²SCAN+rVV10 in our DFT code (PAW, 480 eV, dipole correction) relaxed up to 6 Å on each side of the interface, and the same atoms of each slab alone, for up to three pairs of endings. The values are those of the pair with the highest work of separation less the cost of its two cuts, which is the potential's less what the bare slabs gain in DFT. Band edges are those of the unstrained bulk crystals in HSE06, plus any spin–orbit shift from r²SCAN in VASP, lined up by the atoms' potentials in each slab's middle, and followed to the interface along any field there.", "check_against_measurements": {"summary": "The valence offsets were compared with published measurements on 103 pairs, whatever face was measured, and the conduction offsets on 40, many of them derived from measured gaps. They were 0.91 and 0.93 eV off (root mean square). Half of the valence offsets were within 0.38 eV, but 19 missed by over 1 eV, and the worst by 3.9 eV. Sorted afterwards, those with a face that is said to be made neutral by a partly filled plane, or with a warning of a field, did no better than predicting no change, and those with a gap of over 6 eV were about 1.2 eV off. The work and the dipole are unchecked. About a fifth of the library was added after this comparison: most of its magnets, ordered alloys and semimetals, every crystal of over 24 atoms, and those with Pr, Nd or a noble gas.", "properties": {"valence offset": {"bar": "missed, with a mean error in a change of 0.92 eV, against a bar of 0.35 and 1.76 for predicting no change", "least_change_taken_as_resolved": "0.95 eV"}, "conduction offset": {"bar": "missed, with a mean error in a change of 0.70 eV, against a bar of 0.35 and 1.42 for predicting no change", "least_change_taken_as_resolved": "0.95 eV"}}}, "known_limit": "Our DFT code often warns that a k-mesh, which is shifted off Γ, lacks the crystal's symmetry. For 107 bulk crystals with that warning, the HSE06 gaps were within 0.1 eV of VASP's. Its effect on the slabs is untested.", "warnings": ["Nothing tests how far the two crystals would react in time, or whether this interface could be grown. Other faces, endings or oxygen contents can give very different values."], "caution": "Some of these results are doubtful; see the notes after them.", "substrate": {"formula": "Ba2PdF6", "space_group": "Cmce", "lattice_lengths_A": [17.05, 6.141, 6.14], "face": "(111)", "cells_in_the_ending": 1, "outer_planes_before_relaxing": "F, Ba at 0.4 Å, BaF at 1.6 Å, F₂ at 2.1 Å (the cut goes through a plane of F₃, and leaves it partly filled, with F)", "on_the_relaxed_bare_face": "each element's outermost atom lies at a depth of 0.0 Å for F, 0.8 Å for Ba and 2.5 Å for Pd", "hse06_gap_eV": 4.02, "r2scan_rvv10_gap_without_spin_orbit_coupling_eV": 2.19, "spin_orbit_coupling_included": true, "bare_ionisation_energy_eV": 6.58, "bare_electron_affinity_eV": 2.55}, "film": {"formula": "Hf2N2S", "space_group": "P-3m1", "lattice_lengths_A": [3.571, 3.571, 6.394], "face": "(01-11)", "cells_in_the_ending": 1, "outer_planes_before_relaxing": "N, Hf₂S at 0.8 Å, N at 1.7 Å, N at 2.8 Å", "on_the_relaxed_bare_face": "each element's outermost atom lies at a depth of 0.0 Å for N, 0.5 Å for S and 0.6 Å for Hf", "note": "The lattice lengths are the unstrained crystal's, and the bare levels the strained film's.", "hse06_gap_eV": 1.75, "r2scan_rvv10_gap_without_spin_orbit_coupling_eV": 1.18, "spin_orbit_coupling_included": true, "bare_ionisation_energy_eV": 5.58, "bare_electron_affinity_eV": 3.83}, "fit": "3 cells of Hf₂N₂S(01-11) on 1 of Ba₂PdF₆(111), with [1-101] along [01-1], in 76.4 Å² and 210 atoms; the film is strained by +3.1% and −2.7% in the plane and −0.5% along its normal", "values": {"valence_offset_eV": 2.64, "conduction_offset_eV": 0.36, "work_of_separation_J_per_m2": 0.61, "shortest_distance_across_A": 2.01, "interface_dipole_eV": 1.64, "alignment": "staggered (type II), with the lower conduction edge in Ba₂PdF₆ and the higher valence edge in Hf₂N₂S"}, "standard_errors": {}, "definitions": {"valence_offset_eV": "The film's valence edge less the substrate's.", "conduction_offset_eV": "The film's conduction edge less the substrate's.", "work_of_separation_J_per_m2": "The energy to part the interface into two relaxed slabs, with the film still strained.", "shortest_distance_across_A": "The shortest distance between an atom of the substrate and one of the film.", "interface_dipole_eV": "How far joining raises the film's levels against the substrate's, from where a common vacuum level puts them."}, "search": ["the learned potential PET-MAD, with D3's dispersion, relaxed 32 placings, and has a work of separation of 0.69 J/m² for this one", "Ba₂PdF₆ ends, before relaxing and in one cell of its face, in F, Ba at 0.4 Å, BaF at 1.6 Å, F₂ at 2.1 Å (the cut goes through a plane of F₃, and leaves it partly filled, with F)", "Hf₂N₂S ends, before relaxing and in one cell of its face, in N, Hf₂S at 0.8 Å, N at 1.7 Å, N at 2.8 Å"], "other_endings": [], "bonding": "shortest distance across 2.01 Å (Hf–F, the film's atom first); contacts within 1.17 times their covalent radii and 0.7 Å of both atoms' shortest: Hf–F 3.9 per nm² at 2.01–2.30 Å, N–Ba 2.6 per nm² at 2.89–2.93 Å, S–Ba 2.6 per nm² at 3.18–3.43 Å", "structure": {"cell_A": [[8.684, 0.0, 0.0], [2.171, 8.797, 0.0], [0.0, 0.0, 57.6]], "symbols": "F Ba F Ba F F F F Pd Pd F F F F F Ba Ba F F Ba Ba F F F F F Pd Pd F F F F F Ba Ba F F Ba Ba F F F F F Pd Pd F F F F F Ba Ba F F Ba Ba F F F F F Pd Pd F F F F F Ba Ba F F Ba Ba F F F F F Pd Pd F F F F Ba F Ba F N Hf S Hf N N Hf S Hf N N Hf S Hf N N Hf S Hf N N Hf S Hf N N Hf S Hf N N Hf S Hf N N Hf S Hf N N Hf S Hf N N Hf S Hf N N Hf S Hf N N Hf S Hf N N Hf S Hf N N Hf S Hf N N Hf S Hf N N Hf S Hf N N Hf S Hf N N Hf S Hf N N Hf S Hf N N Hf S Hf N N Hf S Hf N N Hf S Hf N N Hf S Hf N N Hf S Hf N", "substrate_atoms": 90, "positions_from_the_learned_potential_A": [[8.62, 0.27, 6.58], [7.52, 2.34, 7.28], [8.84, 2.37, 9.41], [10.23, 7.18, 8.2], [6.55, 0.36, 8.44], [8.72, 4.77, 7.68], [3.13, 2.82, 9.15], [5.94, 3.01, 9.21], [4.42, 4.26, 9.51], [8.86, 4.38, 9.67], [2.95, 5.58, 9.75], [5.7, 5.68, 9.86], [9.13, 4.02, 11.54], [6.43, 8.58, 10.76], [2.21, 8.42, 10.43], [2.16, 1.2, 10.97], [6.43, 1.03, 10.97], [8.8, 6.3, 10.2], [4.34, 2.24, 12.05], [2.17, 6.36, 12.27], [6.5, 6.44, 12.2], [4.3, 7.89, 12.63], [8.7, 7.83, 12.71], [4.35, 4.92, 12.76], [7.29, 1.86, 13.41], [1.39, 1.85, 13.41], [8.69, 3.21, 13.76], [4.34, 3.21, 13.76], [7.29, 4.58, 14.1], [1.39, 4.57, 14.11], [4.35, 1.51, 14.76], [2.2, 7.35, 14.79], [6.49, 7.34, 14.83], [6.52, 0.03, 15.19], [2.17, 0.03, 15.19], [4.35, 4.23, 15.45], [8.68, 1.13, 16.27], [6.52, 5.33, 16.54], [2.17, 5.33, 16.54], [8.71, 6.82, 16.89], [4.32, 6.8, 16.94], [8.68, 3.85, 16.96], [2.95, 0.78, 17.62], [5.74, 0.78, 17.62], [4.34, 2.14, 17.97], [8.69, 2.14, 17.97], [2.95, 3.5, 18.31], [5.74, 3.5, 18.32], [8.69, 0.44, 18.97], [6.54, 6.28, 18.99], [2.15, 6.27, 19.04], [4.34, 7.76, 19.39], [8.69, 7.76, 19.39], [8.69, 3.16, 19.66], [4.34, 0.05, 20.48], [2.17, 4.26, 20.74], [6.51, 4.26, 20.74], [4.37, 5.74, 21.1], [8.66, 5.73, 21.14], [4.34, 2.78, 21.17], [9.46, 8.51, 21.82], [3.56, 8.51, 21.83], [8.68, 1.07, 22.17], [4.34, 1.07, 22.17], [7.29, 2.43, 22.52], [1.39, 2.43, 22.52], [6.57, 8.11, 23.06], [2.23, 5.28, 23.3], [6.47, 5.12, 23.22], [8.66, 6.6, 23.57], [4.41, 6.76, 23.68], [4.52, 2.17, 23.84], [2.92, 7.95, 26.04], [6.48, 3.39, 25.13], [2.22, 2.93, 24.8], [9.0, 4.67, 25.4], [4.02, 4.79, 25.54], [8.43, 1.78, 25.7], [6.54, 6.53, 25.42], [8.87, 7.6, 26.23], [7.08, 8.35, 25.92], [8.54, 0.51, 27.25], [3.1, 0.26, 25.43], [5.28, 1.39, 26.57], [2.69, 7.91, 28.69], [2.31, 3.16, 27.4], [2.01, 5.72, 27.21], [7.56, 1.83, 28.49], [2.92, 0.8, 27.93], [8.98, 5.92, 29.02], [5.16, 4.7, 51.02], [4.74, 6.67, 50.37], [7.57, 6.82, 50.43], [5.9, 0.7, 50.02], [3.29, 5.58, 49.3], [5.2, 7.19, 48.35], [6.96, 6.24, 47.64], [5.32, 0.23, 47.45], [3.71, 6.03, 47.33], [5.45, 5.06, 46.67], [7.31, 6.6, 45.54], [6.89, 8.56, 44.82], [3.09, 5.52, 44.72], [5.8, 5.4, 44.62], [5.37, 7.36, 43.9], [5.09, 0.1, 42.77], [9.0, 7.92, 42.05], [5.2, 4.88, 41.95], [5.74, 7.7, 41.85], [7.49, 6.73, 41.13], [2.86, 5.33, 40.0], [4.6, 4.36, 39.28], [5.14, 7.18, 39.18], [7.86, 7.07, 39.08], [5.26, 0.23, 38.36], [4.97, 4.7, 37.23], [4.55, 6.66, 36.51], [7.26, 6.55, 36.41], [5.63, 0.57, 36.3], [3.03, 5.47, 35.58], [4.91, 6.97, 34.47], [6.65, 6.02, 33.77], [5.02, 0.11, 33.73], [3.38, 5.81, 33.49], [5.15, 4.85, 32.78], [7.06, 6.47, 31.79], [6.6, 8.45, 31.18], [4.77, 2.13, 30.39], [5.56, 5.41, 30.77], [5.23, 7.44, 30.04], [2.99, 7.63, 51.02], [0.39, 0.81, 50.37], [3.23, 0.96, 50.43], [3.73, 3.63, 50.02], [9.81, 8.51, 49.3], [0.86, 1.33, 48.35], [2.62, 0.38, 47.64], [3.15, 3.16, 47.45], [8.06, 0.16, 47.33], [3.28, 8.0, 46.67], [2.97, 0.73, 45.54], [2.54, 2.69, 44.82], [9.6, 8.45, 44.72], [3.63, 8.34, 44.62], [1.03, 1.5, 43.9], [2.91, 3.03, 42.77], [4.66, 2.06, 42.05], [3.03, 7.82, 41.95], [1.4, 1.84, 41.85], [3.15, 0.87, 41.13], [9.37, 8.26, 40.0], [2.43, 7.29, 39.28], [0.8, 1.32, 39.18], [3.52, 1.21, 39.08], [3.09, 3.17, 38.36], [2.8, 7.63, 37.23], [0.2, 0.8, 36.51], [2.92, 0.69, 36.41], [3.46, 3.51, 36.3], [9.55, 8.4, 35.58], [0.52, 1.18, 34.45], [2.25, 0.15, 33.84], [2.86, 3.04, 33.7], [9.88, 8.79, 33.47], [2.95, 7.78, 32.83], [2.7, 0.56, 31.92], [2.32, 2.5, 31.17], [2.86, 5.28, 30.76], [3.4, 8.25, 30.75], [1.02, 1.43, 30.09], [7.33, 1.77, 51.02], [6.91, 3.74, 50.37], [1.06, 3.89, 50.43], [10.24, 6.57, 50.02], [5.46, 2.64, 49.3], [7.37, 4.26, 48.35], [9.13, 3.31, 47.64], [9.66, 6.09, 47.45], [5.88, 3.1, 47.33], [7.63, 2.13, 46.67], [9.48, 3.66, 45.54], [9.06, 5.62, 44.82], [5.26, 2.58, 44.72], [7.97, 2.47, 44.62], [7.54, 4.43, 43.9], [9.43, 5.96, 42.77], [2.49, 4.99, 42.05], [7.37, 1.95, 41.95], [7.91, 4.77, 41.85], [0.97, 3.8, 41.13], [5.03, 2.4, 40.0], [6.77, 1.43, 39.28], [7.31, 4.25, 39.18], [1.35, 4.14, 39.08], [9.6, 6.1, 38.36], [7.14, 1.77, 37.23], [6.72, 3.73, 36.51], [9.43, 3.62, 36.41], [9.97, 6.44, 36.3], [5.2, 2.53, 35.58], [7.06, 4.06, 34.47], [8.79, 3.14, 33.69], [9.36, 5.92, 33.66], [5.58, 2.9, 33.51], [7.28, 1.99, 32.71], [9.23, 3.52, 31.69], [8.69, 5.42, 30.93], [9.28, 8.35, 30.91], [7.79, 2.32, 30.57], [7.14, 4.27, 30.19]], "relaxed_positions_A": [[8.62, 0.27, 6.58], [7.52, 2.34, 7.28], [8.84, 2.37, 9.41], [10.23, 7.18, 8.2], [6.55, 0.36, 8.44], [8.72, 4.77, 7.68], [3.13, 2.82, 9.15], [5.94, 3.01, 9.21], [4.42, 4.26, 9.51], [8.86, 4.38, 9.67], [2.95, 5.58, 9.75], [5.7, 5.68, 9.86], [9.13, 4.02, 11.54], [6.43, 8.58, 10.76], [2.21, 8.42, 10.43], [2.16, 1.2, 10.97], [6.43, 1.03, 10.97], [8.8, 6.3, 10.2], [4.34, 2.24, 12.05], [2.17, 6.36, 12.27], [6.5, 6.44, 12.2], [4.3, 7.89, 12.63], [8.7, 7.83, 12.71], [4.35, 4.92, 12.76], [7.29, 1.86, 13.41], [1.39, 1.85, 13.41], [8.69, 3.21, 13.76], [4.34, 3.21, 13.76], [7.29, 4.58, 14.1], [1.39, 4.57, 14.11], [4.35, 1.51, 14.76], [2.2, 7.35, 14.79], [6.49, 7.34, 14.83], [6.52, 0.03, 15.19], [2.17, 0.03, 15.19], [4.35, 4.23, 15.45], [8.68, 1.13, 16.27], [6.52, 5.33, 16.54], [2.17, 5.33, 16.54], [8.71, 6.82, 16.89], [4.32, 6.8, 16.94], [8.68, 3.85, 16.96], [2.95, 0.78, 17.62], [5.74, 0.78, 17.62], [4.34, 2.14, 17.97], [8.69, 2.14, 17.97], [2.95, 3.5, 18.31], [5.74, 3.5, 18.32], [8.69, 0.44, 18.97], [6.54, 6.28, 18.99], [2.15, 6.27, 19.04], [4.34, 7.76, 19.39], [8.69, 7.76, 19.39], [8.69, 3.16, 19.66], [4.34, 0.05, 20.48], [2.17, 4.26, 20.74], [6.51, 4.26, 20.74], [4.37, 5.74, 21.1], [8.66, 5.73, 21.14], [4.34, 2.78, 21.17], [9.46, 8.51, 21.82], [3.56, 8.51, 21.83], [8.68, 1.07, 22.17], [4.34, 1.07, 22.17], [7.29, 2.43, 22.52], [1.39, 2.43, 22.52], [6.57, 8.11, 23.07], [2.23, 5.26, 23.25], [6.46, 5.1, 23.22], [8.66, 6.57, 23.61], [4.39, 6.74, 23.72], [4.53, 2.17, 23.82], [2.83, 7.89, 25.93], [6.46, 3.46, 25.27], [2.23, 2.92, 24.82], [8.99, 4.65, 25.39], [4.02, 4.77, 25.51], [8.37, 1.73, 25.62], [6.5, 6.51, 25.42], [8.82, 7.63, 26.18], [7.03, 8.36, 25.85], [8.55, 0.49, 27.16], [3.04, 0.24, 25.37], [5.25, 1.4, 26.45], [2.71, 7.96, 28.58], [2.33, 3.12, 27.35], [2.02, 5.7, 27.31], [7.64, 1.83, 28.35], [2.9, 0.74, 27.95], [8.9, 5.91, 28.98], [5.15, 4.7, 51.01], [4.73, 6.67, 50.35], [7.57, 6.82, 50.42], [5.89, 0.7, 50.0], [3.29, 5.57, 49.28], [5.2, 7.19, 48.34], [6.95, 6.24, 47.62], [5.31, 0.23, 47.43], [3.71, 6.03, 47.31], [5.45, 5.06, 46.65], [7.31, 6.59, 45.53], [6.88, 8.55, 44.81], [3.08, 5.51, 44.7], [5.79, 5.4, 44.6], [5.37, 7.36, 43.88], [5.08, 0.1, 42.76], [8.99, 7.92, 42.04], [5.19, 4.88, 41.93], [5.74, 7.7, 41.83], [7.48, 6.73, 41.11], [2.85, 5.33, 39.99], [4.6, 4.36, 39.26], [5.14, 7.18, 39.16], [7.85, 7.07, 39.06], [5.25, 0.23, 38.34], [4.97, 4.7, 37.21], [4.54, 6.66, 36.49], [7.25, 6.55, 36.39], [5.62, 0.57, 36.29], [3.03, 5.46, 35.57], [4.91, 6.97, 34.45], [6.65, 6.03, 33.75], [5.02, 0.11, 33.69], [3.38, 5.81, 33.5], [5.13, 4.85, 32.74], [7.06, 6.46, 31.75], [6.6, 8.45, 31.15], [4.73, 2.07, 30.18], [5.57, 5.41, 30.76], [5.22, 7.45, 30.0], [2.98, 7.63, 51.01], [0.39, 0.81, 50.35], [3.23, 0.95, 50.42], [3.72, 3.63, 50.0], [9.8, 8.51, 49.28], [0.85, 1.33, 48.34], [2.61, 0.38, 47.62], [3.14, 3.16, 47.43], [8.05, 0.16, 47.31], [3.28, 7.99, 46.65], [2.97, 0.73, 45.53], [2.54, 2.69, 44.81], [9.59, 8.45, 44.7], [3.62, 8.33, 44.6], [1.03, 1.5, 43.88], [2.91, 3.03, 42.76], [4.65, 2.06, 42.04], [3.02, 7.81, 41.93], [1.4, 1.84, 41.83], [3.14, 0.86, 41.11], [9.37, 8.26, 39.99], [2.43, 7.29, 39.26], [0.8, 1.32, 39.16], [3.51, 1.2, 39.06], [3.08, 3.16, 38.34], [2.8, 7.63, 37.21], [0.2, 0.79, 36.49], [2.91, 0.68, 36.39], [3.45, 3.5, 36.29], [9.54, 8.4, 35.57], [0.52, 1.18, 34.43], [2.26, 0.15, 33.82], [2.87, 3.04, 33.66], [9.88, 8.78, 33.46], [2.94, 7.77, 32.81], [2.7, 0.56, 31.88], [2.33, 2.5, 31.13], [2.85, 5.25, 30.61], [3.4, 8.25, 30.75], [1.03, 1.42, 30.04], [7.32, 1.76, 51.01], [6.9, 3.74, 50.35], [1.06, 3.89, 50.42], [10.24, 6.56, 50.0], [5.46, 2.64, 49.28], [7.37, 4.26, 48.34], [9.12, 3.31, 47.62], [9.65, 6.09, 47.43], [5.88, 3.09, 47.31], [7.62, 2.13, 46.65], [9.48, 3.66, 45.53], [9.05, 5.62, 44.81], [5.25, 2.58, 44.7], [7.97, 2.47, 44.6], [7.54, 4.43, 43.88], [9.42, 5.96, 42.76], [2.48, 4.99, 42.04], [7.37, 1.95, 41.93], [7.91, 4.77, 41.83], [0.97, 3.8, 41.11], [5.02, 2.4, 39.99], [6.77, 1.42, 39.26], [7.31, 4.25, 39.16], [1.34, 4.14, 39.06], [9.6, 6.1, 38.34], [7.14, 1.76, 37.21], [6.71, 3.72, 36.49], [9.42, 3.62, 36.39], [9.97, 6.44, 36.29], [5.2, 2.53, 35.57], [7.07, 4.07, 34.45], [8.79, 3.13, 33.68], [9.36, 5.92, 33.61], [5.59, 2.92, 33.51], [7.26, 1.98, 32.68], [9.23, 3.51, 31.67], [8.7, 5.41, 30.92], [9.29, 8.35, 30.83], [7.8, 2.31, 30.57], [7.13, 4.25, 30.18]], "largest_force_eV_per_A": 0.075}, "notes_on_the_results": {"warnings": ["Ba₂PdF₆'s bare levels, and so the dipole, are those of its partly filled plane, and may be far from a real surface's. So may the line-up, where the crystals hardly bond.", "The joined cell has rearranged, moving an atom of F in Ba₂PdF₆ by 2.4 Å, and another search could end elsewhere.", "The crystals have begun to react or mix, and the values include that. These atoms have lost at least half of their shortest bonds to their own crystal, and are bonded to the other: 1 F of Ba₂PdF₆ (from Ba to Hf).", "Alone, the slab of Ba₂PdF₆ has rearranged, moving an atom of F by 2.6 Å. Its bare levels are that slab's, and the work is measured against it."]}, "run_times": ["structure search with the learned potential PET-MAD and D3 (210 atoms): 672 s on 16 vCPUs (AMD EPYC).", "r²SCAN+rVV10 potentials and edges of a bulk crystal in our DFT code, 2 runs (5 to 18 atoms): 5 to 8 s each on 16 vCPUs (AMD EPYC).", "HSE06 band edges of a bulk crystal in our DFT code, 2 runs (5 to 18 atoms): 7 to 13 s each on 16 vCPUs (AMD EPYC).", "r²SCAN+rVV10 relaxation of a slab in our DFT code, 3 runs (90 to 210 atoms): 104 to 1,318 s each on 16 vCPUs (Intel Xeon).", "r²SCAN+rVV10 single point of a slab in our DFT code (210 atoms): 490 s on 60 vCPUs (Intel Xeon).", "r²SCAN+rVV10 single point of a slab in our DFT code, 2 runs (90 to 120 atoms): 167 to 184 s each on 16 vCPUs (AMD EPYC, Intel Xeon)."]}